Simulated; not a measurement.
{"series": "Ordered monolayers: R = 1H,1H,2H,2H-perfluorodecyl; Si(100)-(2×1), with one H on each dimer atom; 3.38 molecules per nm²", "what_changes": "the head", "about": "These values are gathered from the members' own records, and the series may have further members that aren't given here. A pair of members is compared in the methods that have both. The methods disagree on it if two put it in opposite orders, each by more than any stated margin, and it's otherwise too close to tell if one is within that margin. Signs are counted likewise. A percentage is null where the mean size is within the margin. Agreement between methods doesn't show that they're right.", "quantities": [{"quantity": "the energy of the equation, per molecule, in eV", "methods_and_checks": ["Plane-wave PAW DFT in VASP 6.6.1, at 0 K with no vibrations. rev-vdW-DF2 relaxed the structures, and r²SCAN+rVV10, optB88-vdW and BEEF-vdW are single points on those. These calculations missed our marks against measured monolayers, as their changes of work function are off by 69 to 87%, mostly too negative, and their energies are unchecked. A second, harder search of 55 random layers found a packing over 0.1 eV lower for 3 of them, by up to 0.3 eV (16%). It moved their changes of work function, which depend strongly on the packing, by about 0.14 eV (12%) on average, and by up to 1.6 eV."], "members": [{"member": "Si–H* + R–CH=CH₂ → Si–CH₂CH₂R*", "rev-vdW-DF2": -2.13, "r²SCAN+rVV10": -2.36, "optB88-vdW": -2.64, "BEEF-vdW": -2.15}, {"member": "Si–H* + R–C≡CH → Si–CH=CHR*", "rev-vdW-DF2": -2.7, "r²SCAN+rVV10": -2.95, "optB88-vdW": -3.21, "BEEF-vdW": -2.74}], "agreement": {"margin": 0.1, "all methods": {"on_each_member's_sign": {"agree": 2, "disagree": 0}, "on_each_pair's_order": {"agree": 1, "disagree": 0}}, "r²SCAN+rVV10 against rev-vdW-DF2": {"on_each_member's_sign": {"agree": 2, "disagree": 0}, "on_each_pair's_order": {"agree": 1, "disagree": 0}, "mean_difference": -0.24, "mean_absolute_difference_as_percent_of_the_mean_size": 9.9, "mean_absolute_difference_in_changes_between_members_as_percent_of_their_mean_size": 3.5}, "optB88-vdW against rev-vdW-DF2": {"on_each_member's_sign": {"agree": 2, "disagree": 0}, "on_each_pair's_order": {"agree": 1, "disagree": 0}, "mean_difference": -0.51, "mean_absolute_difference_as_percent_of_the_mean_size": 21.1, "mean_absolute_difference_in_changes_between_members_as_percent_of_their_mean_size": 0.0}, "BEEF-vdW against rev-vdW-DF2": {"on_each_member's_sign": {"agree": 2, "disagree": 0}, "on_each_pair's_order": {"agree": 1, "disagree": 0}, "mean_difference": -0.03, "mean_absolute_difference_as_percent_of_the_mean_size": 1.2, "mean_absolute_difference_in_changes_between_members_as_percent_of_their_mean_size": 3.5}}}, {"quantity": "the change of work function, in eV", "methods_and_checks": ["Plane-wave PAW DFT in VASP 6.6.1, at 0 K with no vibrations. rev-vdW-DF2 relaxed the structures, and r²SCAN+rVV10, optB88-vdW and BEEF-vdW are single points on those. These calculations missed our marks against measured monolayers, as their changes of work function are off by 69 to 87%, mostly too negative, and their energies are unchecked. A second, harder search of 55 random layers found a packing over 0.1 eV lower for 3 of them, by up to 0.3 eV (16%). It moved their changes of work function, which depend strongly on the packing, by about 0.14 eV (12%) on average, and by up to 1.6 eV."], "members": [{"member": "Si–H* + R–CH=CH₂ → Si–CH₂CH₂R*", "rev-vdW-DF2": 0.66, "r²SCAN+rVV10": 0.68, "optB88-vdW": 0.67, "BEEF-vdW": 0.67}, {"member": "Si–H* + R–C≡CH → Si–CH=CHR*", "rev-vdW-DF2": 0.81, "r²SCAN+rVV10": 0.8, "optB88-vdW": 0.82, "BEEF-vdW": 0.83}], "agreement": {"margin": 0.3, "all methods": {"on_each_member's_sign": {"agree": 2, "disagree": 0}, "on_each_pair's_order": {"agree": 0, "disagree": 0, "too_close_to_tell": 1}}, "r²SCAN+rVV10 against rev-vdW-DF2": {"on_each_member's_sign": {"agree": 2, "disagree": 0}, "on_each_pair's_order": {"agree": 0, "disagree": 0, "too_close_to_tell": 1}, "mean_difference": 0.005, "mean_absolute_difference_as_percent_of_the_mean_size": 2.0, "mean_absolute_difference_in_changes_between_members_as_percent_of_their_mean_size": null}, "optB88-vdW against rev-vdW-DF2": {"on_each_member's_sign": {"agree": 2, "disagree": 0}, "on_each_pair's_order": {"agree": 0, "disagree": 0, "too_close_to_tell": 1}, "mean_difference": 0.01, "mean_absolute_difference_as_percent_of_the_mean_size": 1.4, "mean_absolute_difference_in_changes_between_members_as_percent_of_their_mean_size": null}, "BEEF-vdW against rev-vdW-DF2": {"on_each_member's_sign": {"agree": 2, "disagree": 0}, "on_each_pair's_order": {"agree": 0, "disagree": 0, "too_close_to_tell": 1}, "mean_difference": 0.015, "mean_absolute_difference_as_percent_of_the_mean_size": 2.0, "mean_absolute_difference_in_changes_between_members_as_percent_of_their_mean_size": null}}}]}